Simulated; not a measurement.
{"formula": "Mn2CuGe2", "space_group": "Pmma", "property": "magnetic ground state among collinear orders", "method": {"name": "r²SCAN", "program": "dft", "known_error": "On metals of V to Ni other than oxides and halides in our tests, it told rightly whether a magnet has a net moment or is an antiferromagnet in 82 of 96, made strong magnets' net moments 14% too large on average, and gave moments to 13 of 22 that have no magnetic order. Its competing phases and elements may have used any of our builds. Put on one zero, their energies agreed within 0.13 meV per atom in nine of ten, but about one magnetic run in fifty ended in another state."}, "notes": ["The moments are spins alone, and a site's is that within a sphere whose radius is about 0.4 of its atom's shortest bond.", "A label such as Mn1 counts that element's sites, in the structure's order.", "Plain r²SCAN's moments in the antiferromagnetic metals that we tested were about right where the measured ones are large, but 1 to 2 μB too high where those are about 2 μB or less. Plain r²SCAN also gives moments, small or large, to many metals that have no magnetic order.", "r²SCAN's large moments on Mn made several metals' volumes over 5% too large in our tests."], "caution": "Some of these results are doubtful; see the notes after them.", "values": {"magnetic_order": "antiferromagnetic", "kind_of_order_is_decided_in_this_method": false, "net_moment_μB_per_formula_unit": 0.0, "site_moments_μB": {"Mn1": [2.86, -2.86], "Mn2": [3.28, -3.28, 3.09, -3.09], "Ge1": [0.07, -0.07, 0.04, -0.04], "Ge2": [0.12, -0.12, 0.05, -0.05]}, "list_of_orders": [{"order": "the ground state's order (spins opposed in none of the Mn1–Mn1 pairs at 2.54 Å, half of the Mn1–Mn2 pairs at 2.67 Å, half of the Mn2–Mn2 pairs at 3.38 Å and none of the Mn1–Mn1 pairs at 4.03 Å)", "energy_meV_per_magnetic_atom": -5.6}, {"order": "spins opposed in none of the Mn1–Mn1 pairs at 2.54 Å, half of the Mn1–Mn2 pairs at 2.67 Å, all of the Mn2–Mn2 pairs at 3.38 Å and none of the Mn1–Mn1 pairs at 4.03 Å", "energy_meV_per_magnetic_atom": -5.2}, {"order": "spins opposed in none of the Mn1–Mn1 pairs at 2.54 Å, none of the Mn1–Mn2 pairs at 2.67 Å, all of the Mn2–Mn2 pairs at 3.38 Å and none of the Mn1–Mn1 pairs at 4.03 Å", "energy_meV_per_magnetic_atom": -4.4}, {"order": "parallel spins", "energy_meV_per_magnetic_atom": 0}, {"order": "spins opposed in all of the Mn1–Mn1 pairs at 2.54 Å, half of the Mn1–Mn2 pairs at 2.67 Å, none of the Mn2–Mn2 pairs at 3.38 Å and none of the Mn1–Mn1 pairs at 4.03 Å", "energy_meV_per_magnetic_atom": 57}]}, "structure": {"cell": {"a": 5.139, "b": 4.05, "c": 6.955}, "sites": [["Mn", "2a", 0, 0, 0], ["Mn", "2e", 0.25, 0, 0.344], ["Cu", "2d", 0, 0.5, 0.5], ["Ge", "2e", 0.25, 0, 0.6924], ["Ge", "2f", 0.25, 0.5, 0.1205]], "relaxed_in": "r²SCAN", "starting_structure": "a guess, made by putting other elements into another crystal's structure, and relaxing or resizing it with learned potentials"}, "ground_state": {"method": "r²SCAN", "program": "dft", "energy_above_hull_meV_per_atom": 52}, "notes_on_the_results": {"notes": ["By their coarse meshes of k-points, the list's energies can be several meV off.", "The magnetic order is undecided, since the lowest states are too close to rank with confidence. One of them has a net moment of 2.9 μB per formula unit, and the values are for another. Spins are parallel out to 2.57 Å, and opposed in half of the Mn1–Mn2 pairs at 2.72 Å and in half of the Mn2–Mn2 pairs at 3.36 Å. The spins form (001) layers 2.2 to 2.4 Å apart, two up and two down.", "This is the lowest state found from 21 collinear starts. The list's distances and energies, per Mn, are from rougher runs with fewer k-points, on the structure relaxed from parallel spins. With the two compared states relaxed and with the full k-points, this state lies 17.7 meV per Mn below parallel spins. The list leaves out further states, from +38 up.", "In its magnetic order, a distortion shifts atoms by up to 0.05 Å, which is averaged out in the structure that is given."]}}